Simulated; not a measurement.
{"material": "P6₃/mmc La(0001) on P6₃/mmc MoTe₂(0001)", "family": "metals on semiconductors and insulators", "design": {"substrate": "MoTe2", "film": "La", "fit": 1}, "method": "One abrupt interface between two stoichiometric slabs in vacuum, at 0 K, with the film strained to the substrate. Indices are on the axes of each space group's standard setting. Each crystal was relaxed beforehand in r²SCAN+rVV10 in VASP. The learned potential PET-MAD ranked its faces and endings, and with D3 chose the arrangement, and but for magnetic metals and some other magnets set the film's thinning and inner displacements and each slab's far face, which DFT holds as they are. r²SCAN+rVV10 in our DFT code (PAW, 480 eV, dipole correction) relaxed up to 6 Å on each side of the interface, and the same atoms of each slab alone, for up to three pairs of endings. The values are those of the pair with the highest work of separation less the cost of its two cuts, which is the potential's less what the bare slabs gain in DFT. Band edges are those of the unstrained bulk crystals in HSE06, plus any spin–orbit shift from r²SCAN in VASP, lined up by the atoms' potentials in each slab's middle, and followed to the interface along any field there.", "check_against_measurements": {"summary": "The barriers were compared with published measurements on 249 pairs, whatever face was measured and with a pair's two barriers related by its measured gap, and were 0.45 eV off for electrons and 0.53 for holes (root mean square), with the largest misses on wide gaps. Their differences between two substrates under one metal beat predicting none, though for electrons only narrowly without the gaps of over 5 eV, but those between two metals on one substrate didn't: they were 0.44 eV off against 0.38, though 70% of those measured at 0.2 eV or more had the right sign. The works were compared with those of 62 pairs, mostly from liquid drops on ceramics or glass and then raised by 28% (the median by which the solid metals' calculated surface energies exceed their liquids' measured surface tensions), and were 0.76 J/m² too high on average, most of all on nitrides, SiC and diamond, and their differences were worse than predicting none (1.04 against 0.54 J/m²). The dipole is unchecked. Where two metals' barriers were calculated to differ by 0.65 eV or more, the measured difference was typically a third of that, so a ranking of metals is the calculation's, and may not hold in real contacts. The 25 electron barriers that were calculated at 0.6 eV or less, with 1.5 eV or more for holes, were 0.5 eV too low on average. About a fifth of the library was added after this comparison: most of its magnets, ordered alloys and semimetals, every crystal of over 24 atoms, and those with Pr, Nd or a noble gas. Eleven electron barriers with those metals, seven of them Cr's, were then 0.77 eV off, or 0.43 without Cr on BN, which was 2.2 eV too low. Three more were stopped unfinished.", "properties": {"electron barrier": {"bar": "missed, with an error in a change of substrate of 0.63 eV, against a bar of 0.40 and 1.31 for predicting no change", "least_change_taken_as_resolved": "0.65 eV"}, "hole barrier": {"bar": "missed, with an error in a change of substrate of 0.80 eV, against a bar of 0.40 and 1.71 for predicting no change", "least_change_taken_as_resolved": "0.8 eV"}}, "failed": {"a barrier's change between two metals on one substrate": "an error of 0.44 eV, against a bar of 0.40 and 0.38 for predicting no change", "work of separation": "an error in a change of 1.04 J/m², against a bar of 0.45 and 0.54 for predicting no change"}}, "known_limit": "Against measurements of liquid metals on crystals with a gap, this method's works of separation did worse than predicting no change. They are those of ideal, clean faces, and can be many times the measured ones, above all on diamond, SiC and nitrides.", "warnings": ["Nothing tests how far the two crystals would react in time, or whether this interface could be grown. Other faces, endings or oxygen contents can give very different values."], "caution": "Some of these results are doubtful; see the notes after them.", "substrate": {"formula": "MoTe2", "space_group": "P6_3/mmc", "lattice_lengths_A": [3.546, 3.546, 14.239], "face": "(0001)", "cells_in_the_ending": 1, "outer_planes_before_relaxing": "Te, Mo at 1.8 Å", "on_the_relaxed_bare_face": "each element's outermost atom lies at a depth of 0.0 Å for Te and 1.8 Å for Mo", "hse06_gap_eV": 1.21, "r2scan_rvv10_gap_without_spin_orbit_coupling_eV": 0.9, "spin_orbit_coupling_included": true, "bare_ionisation_energy_eV": 5.14, "bare_electron_affinity_eV": 3.93}, "film": {"formula": "La", "space_group": "P6_3/mmc", "lattice_lengths_A": [3.75, 3.75, 11.956], "face": "(0001)", "cells_in_the_ending": 1, "outer_planes_before_relaxing": "La, La at 3.0 Å", "note": "The lattice lengths are the unstrained crystal's, and the bare levels the strained film's.", "bare_work_function_eV": 3.43}, "fit": "12 cells of La(0001) on 13 of MoTe₂(0001), with [01-10] along [7-5-20], in 141.5 Å² and 204 atoms; the film is strained by −1.6% and −1.6% in the plane and +2.2% along its normal", "values": {"electron_barrier_eV": 0.32, "hole_barrier_eV": 0.89, "work_of_separation_J_per_m2": 1.15, "shortest_distance_across_A": 3.23, "interface_dipole_eV": -0.83}, "standard_errors": {}, "definitions": {"electron_barrier_eV": "The substrate's conduction edge less the Fermi level.", "hole_barrier_eV": "The Fermi level less the substrate's valence edge.", "work_of_separation_J_per_m2": "The energy to part the interface into two relaxed slabs, with the film still strained.", "shortest_distance_across_A": "The shortest distance between an atom of the substrate and one of the film.", "interface_dipole_eV": "How far joining raises the film's levels against the substrate's, from where a common vacuum level puts them."}, "search": ["the learned potential PET-MAD, with D3's dispersion, relaxed 32 placings, and has a work of separation of 1.29 J/m² for this one", "MoTe₂ ends, before relaxing and in one cell of its face, in Te, Mo at 1.8 Å", "La ends, before relaxing and in one cell of its face, in La, La at 3.0 Å"], "other_endings": [], "bonding": "shortest distance across 3.23 Å (La–Te, the film's atom first); contacts within 1.17 times their covalent radii and 0.7 Å of both atoms' shortest: La–Te 19.8 per nm² at 3.23–3.87 Å", "structure": {"cell_A": [[-3.546, 12.283, 0.0], [-8.865, -9.212, 0.0], [0.0, 0.0, 50.4]], "symbols": "Te Mo Te Te Mo Te Te Mo Te Te Mo Te Te Mo Te Te Mo Te Te Mo Te Te Mo Te Te Mo Te Te Mo Te Te Mo Te Te Mo Te Te Mo Te Te Mo Te Te Mo Te Te Mo Te Te Mo Te Te Mo Te Te Mo Te Te Mo Te Te Mo Te Te Mo Te Te Mo Te Te Mo Te Te Mo Te Te Mo Te Te Mo Te Te Mo Te Te Mo Te Te Mo Te Te Mo Te Te Mo Te Te Mo Te Te Mo Te Te Mo Te Te Mo Te Te Mo Te Te Mo Te Te Mo Te Te Mo Te Te Mo Te Te Mo Te Te Mo Te Te Mo Te Te Mo Te Te Mo Te Te Mo Te Te Mo Te Te Mo Te Te Mo Te Te Mo Te Te Mo Te La La La La La La La La La La La La La La La La La La La La La La La La La La La La La La La La La La La La La La La La La La La La La La La La", "substrate_atoms": 156, "positions_from_the_learned_potential_A": [[-5.32, -5.12, 6.98], [-7.1, -4.09, 8.77], [-5.32, -5.12, 10.56], [-7.09, -4.09, 14.04], [-5.32, -5.12, 15.84], [-7.09, -4.09, 17.63], [-5.32, -5.12, 21.16], [-7.09, -4.09, 22.96], [-5.32, -5.12, 24.75], [-7.14, -4.06, 28.35], [-5.23, -5.09, 30.01], [-7.12, -4.11, 31.71], [-7.1, -2.05, 6.98], [-8.87, -1.02, 8.77], [-7.1, -2.05, 10.56], [-8.86, -1.02, 14.04], [-7.09, -2.05, 15.84], [-8.86, -1.02, 17.63], [-7.09, -2.05, 21.16], [-8.86, -1.02, 22.96], [-7.09, -2.05, 24.75], [-8.8, -1.04, 28.22], [-7.07, -1.9, 30.09], [-8.84, -1.06, 31.99], [-8.87, 1.02, 6.98], [-10.64, 2.05, 8.77], [-8.87, 1.02, 10.56], [-10.64, 2.05, 14.04], [-8.86, 1.02, 15.84], [-10.64, 2.05, 17.63], [-8.86, 1.02, 21.16], [-10.64, 2.05, 22.96], [-8.86, 1.02, 24.75], [-10.59, 2.04, 28.26], [-8.85, 0.91, 30.08], [-10.65, 2.07, 31.77], [-3.55, -2.05, 6.98], [-5.33, -1.02, 8.77], [-3.55, -2.05, 10.56], [-5.32, -1.02, 14.04], [-3.55, -2.05, 15.84], [-5.32, -1.02, 17.63], [-3.55, -2.05, 21.16], [-5.32, -1.02, 22.96], [-3.55, -2.05, 24.75], [-5.3, -0.99, 28.26], [-3.51, -2.02, 30.05], [-5.23, -1.02, 31.95], [-5.32, 1.02, 6.98], [-7.1, 2.05, 8.77], [-5.32, 1.02, 10.56], [-7.09, 2.05, 14.04], [-5.32, 1.02, 15.84], [-7.09, 2.05, 17.63], [-5.32, 1.02, 21.16], [-7.09, 2.05, 22.96], [-5.32, 1.02, 24.75], [-7.12, 2.05, 28.31], [-5.41, 0.98, 30.1], [-7.15, 2.09, 31.88], [-7.1, 4.09, 6.98], [-8.87, 5.12, 8.77], [-7.1, 4.09, 10.56], [-8.86, 5.12, 14.04], [-7.09, 4.09, 15.84], [-8.86, 5.12, 17.63], [-7.09, 4.09, 21.16], [-8.86, 5.12, 22.96], [-7.09, 4.09, 24.75], [-8.87, 5.14, 28.24], [-7.1, 4.15, 30.07], [-8.94, 5.19, 31.79], [-1.78, 1.02, 6.98], [-3.55, 2.05, 8.77], [-1.78, 1.02, 10.56], [-3.55, 2.05, 14.04], [-1.77, 1.02, 15.84], [-3.55, 2.05, 17.63], [-1.77, 1.02, 21.16], [-3.55, 2.05, 22.96], [-1.77, 1.02, 24.75], [-3.56, 2.05, 28.36], [-1.65, 0.93, 30.02], [-3.49, 2.09, 31.69], [-3.55, 4.09, 6.98], [-5.33, 5.12, 8.77], [-3.55, 4.09, 10.56], [-5.32, 5.12, 14.04], [-3.55, 4.09, 15.84], [-5.32, 5.12, 17.63], [-3.55, 4.09, 21.16], [-5.32, 5.12, 22.96], [-3.55, 4.09, 24.75], [-5.37, 5.13, 28.2], [-3.58, 4.25, 30.03], [-5.35, 5.17, 31.89], [-5.32, 7.17, 6.98], [-7.1, 8.19, 8.77], [-5.32, 7.16, 10.56], [-7.09, 8.19, 14.04], [-5.32, 7.17, 15.84], [-7.09, 8.19, 17.63], [-5.32, 7.17, 21.16], [-7.09, 8.19, 22.96], [-5.32, 7.17, 24.75], [-7.08, 8.24, 28.19], [-5.42, 7.13, 30.01], [-7.06, 8.22, 31.86], [-10.64, 4.09, 6.98], [-8.87, -7.16, 8.77], [-10.64, 4.09, 10.56], [-8.86, -7.17, 14.04], [-10.64, 4.09, 15.84], [-8.86, -7.17, 17.63], [-10.64, 4.09, 21.16], [-8.86, -7.17, 22.96], [-10.64, 4.09, 24.75], [-8.88, -7.18, 28.16], [-10.7, 4.16, 30.01], [-8.88, -7.2, 31.92], [-8.87, -5.12, 6.98], [-1.78, 5.12, 8.77], [-8.87, -5.12, 10.56], [-1.77, 5.12, 14.04], [-8.86, -5.12, 15.84], [-1.77, 5.12, 17.63], [-8.86, -5.12, 21.16], [-1.77, 5.12, 22.96], [-8.86, -5.12, 24.75], [-1.78, 5.1, 28.19], [-9.01, -5.22, 30.03], [-1.79, 5.07, 31.91], [-10.64, -2.05, 6.98], [-3.55, 8.19, 8.77], [-10.64, -2.05, 10.56], [-3.55, 8.19, 14.04], [-10.64, -2.05, 15.84], [-3.55, 8.19, 17.63], [-10.64, -2.05, 21.16], [-3.55, 8.19, 22.96], [-10.64, -2.05, 24.75], [-3.47, 8.13, 28.32], [-10.43, -2.17, 30.05], [-3.47, 8.14, 31.64], [-3.55, 10.24, 6.98], [-1.78, -1.02, 8.77], [-3.55, 10.24, 10.56], [-1.77, -1.02, 14.04], [-3.55, 10.24, 15.84], [-1.77, -1.02, 17.63], [-3.55, 10.24, 21.16], [-1.77, -1.02, 22.96], [-3.55, 10.24, 24.75], [-1.78, -1.04, 28.18], [-3.58, 10.31, 30.0], [-1.72, -1.05, 31.88], [-1.25, 0.35, 43.42], [-3.32, 0.86, 40.59], [-4.6, -0.94, 37.49], [-5.23, 1.26, 34.36], [-5.68, -4.26, 43.42], [-7.75, -3.75, 40.59], [-8.88, -5.1, 37.27], [-10.19, -2.43, 34.66], [-5.68, 9.05, 43.42], [-4.2, -2.73, 40.59], [-5.61, -4.36, 37.69], [-6.88, -2.23, 34.49], [-11.0, 0.86, 43.42], [-4.2, 10.58, 40.59], [-5.33, 9.06, 37.48], [-3.18, -1.03, 34.8], [-10.11, 4.44, 43.42], [-8.63, -7.33, 40.59], [-0.96, 0.56, 37.35], [-1.97, 2.98, 34.55], [-6.56, 5.46, 43.42], [-8.63, 5.97, 40.59], [-9.74, 4.16, 37.28], [-7.15, -5.96, 34.49], [-3.02, 6.49, 43.42], [-5.09, 7.0, 40.59], [-6.28, 5.6, 37.85], [-4.27, -4.4, 35.0], [-7.45, 1.88, 43.42], [-9.52, 2.39, 40.59], [-10.93, 0.76, 37.43], [-12.05, 2.93, 34.6], [-3.9, 2.91, 43.42], [-5.98, 3.41, 40.59], [-7.19, 1.98, 37.49], [-7.51, 4.24, 34.45], [-9.22, -5.28, 43.42], [-2.43, 4.44, 40.59], [-3.68, 2.6, 37.64], [-4.57, 5.2, 35.03], [-8.34, -1.7, 43.42], [-10.41, -1.19, 40.59], [-2.69, 6.21, 37.46], [-4.34, 8.5, 34.68], [-4.79, -0.68, 43.42], [-6.86, -0.17, 40.59], [-8.13, -1.41, 37.74], [-9.01, 1.09, 34.48]], "relaxed_positions_A": [[-5.32, -5.12, 6.98], [-7.1, -4.09, 8.77], [-5.32, -5.12, 10.56], [-7.09, -4.09, 14.04], [-5.32, -5.12, 15.84], [-7.09, -4.09, 17.63], [-5.32, -5.12, 21.16], [-7.09, -4.09, 22.96], [-5.32, -5.12, 24.75], [-7.08, -4.06, 28.29], [-5.27, -5.14, 30.01], [-7.06, -4.1, 31.8], [-7.1, -2.05, 6.98], [-8.87, -1.02, 8.77], [-7.1, -2.05, 10.56], [-8.86, -1.02, 14.04], [-7.09, -2.05, 15.84], [-8.86, -1.02, 17.63], [-7.09, -2.05, 21.16], [-8.86, -1.02, 22.96], [-7.09, -2.05, 24.75], [-8.85, -1.05, 28.24], [-7.1, -1.96, 30.09], [-8.87, -1.12, 31.98], [-8.87, 1.02, 6.98], [-10.64, 2.05, 8.77], [-8.87, 1.02, 10.56], [-10.64, 2.05, 14.04], [-8.86, 1.02, 15.84], [-10.64, 2.05, 17.63], [-8.86, 1.02, 21.16], [-10.64, 2.05, 22.96], [-8.86, 1.02, 24.75], [-10.59, 2.02, 28.3], [-8.82, 0.91, 30.11], [-10.65, 2.02, 31.82], [-3.55, -2.05, 6.98], [-5.33, -1.02, 8.77], [-3.55, -2.05, 10.56], [-5.32, -1.02, 14.04], [-3.55, -2.05, 15.84], [-5.32, -1.02, 17.63], [-3.55, -2.05, 21.16], [-5.32, -1.02, 22.96], [-3.55, -2.05, 24.75], [-5.31, -1.0, 28.28], [-3.5, -2.01, 30.05], [-5.25, -1.02, 31.94], [-5.32, 1.02, 6.98], [-7.1, 2.05, 8.77], [-5.32, 1.02, 10.56], [-7.09, 2.05, 14.04], [-5.32, 1.02, 15.84], [-7.09, 2.05, 17.63], [-5.32, 1.02, 21.16], [-7.09, 2.05, 22.96], [-5.32, 1.02, 24.75], [-7.12, 2.04, 28.31], [-5.38, 1.0, 30.11], [-7.14, 2.08, 31.94], [-7.1, 4.09, 6.98], [-8.87, 5.12, 8.77], [-7.1, 4.09, 10.56], [-8.86, 5.12, 14.04], [-7.09, 4.09, 15.84], [-8.86, 5.12, 17.63], [-7.09, 4.09, 21.16], [-8.86, 5.12, 22.96], [-7.09, 4.09, 24.75], [-8.88, 5.08, 28.25], [-7.08, 4.12, 30.07], [-8.93, 5.15, 31.83], [-1.78, 1.02, 6.98], [-3.55, 2.05, 8.77], [-1.78, 1.02, 10.56], [-3.55, 2.05, 14.04], [-1.77, 1.02, 15.84], [-3.55, 2.05, 17.63], [-1.77, 1.02, 21.16], [-3.55, 2.05, 22.96], [-1.77, 1.02, 24.75], [-3.57, 2.04, 28.33], [-1.7, 1.0, 30.04], [-3.53, 2.07, 31.81], [-3.55, 4.09, 6.98], [-5.33, 5.12, 8.77], [-3.55, 4.09, 10.56], [-5.32, 5.12, 14.04], [-3.55, 4.09, 15.84], [-5.32, 5.12, 17.63], [-3.55, 4.09, 21.16], [-5.32, 5.12, 22.96], [-3.55, 4.09, 24.75], [-5.35, 5.1, 28.2], [-3.59, 4.17, 30.04], [-5.36, 5.16, 31.9], [-5.32, 7.17, 6.98], [-7.1, 8.19, 8.77], [-5.32, 7.16, 10.56], [-7.09, 8.19, 14.04], [-5.32, 7.17, 15.84], [-7.09, 8.19, 17.63], [-5.32, 7.17, 21.16], [-7.09, 8.19, 22.96], [-5.32, 7.17, 24.75], [-7.08, 8.22, 28.23], [-5.33, 7.12, 30.01], [-7.07, 8.21, 31.81], [-10.64, 4.09, 6.98], [-8.87, -7.16, 8.77], [-10.64, 4.09, 10.56], [-8.86, -7.17, 14.04], [-10.64, 4.09, 15.84], [-8.86, -7.17, 17.63], [-10.64, 4.09, 21.16], [-8.86, -7.17, 22.96], [-10.64, 4.09, 24.75], [-8.87, -7.16, 28.19], [-10.71, 4.13, 30.03], [-8.86, -7.16, 31.92], [-8.87, -5.12, 6.98], [-1.78, 5.12, 8.77], [-8.87, -5.12, 10.56], [-1.77, 5.12, 14.04], [-8.86, -5.12, 15.84], [-1.77, 5.12, 17.63], [-8.86, -5.12, 21.16], [-1.77, 5.12, 22.96], [-8.86, -5.12, 24.75], [-1.77, 5.1, 28.25], [-8.88, -5.17, 30.03], [-1.78, 5.07, 31.86], [-10.64, -2.05, 6.98], [-3.55, 8.19, 8.77], [-10.64, -2.05, 10.56], [-3.55, 8.19, 14.04], [-10.64, -2.05, 15.84], [-3.55, 8.19, 17.63], [-10.64, -2.05, 21.16], [-3.55, 8.19, 22.96], [-10.64, -2.05, 24.75], [-3.52, 8.16, 28.25], [-10.58, -2.08, 30.05], [-3.55, 8.16, 31.79], [-3.55, 10.24, 6.98], [-1.78, -1.02, 8.77], [-3.55, 10.24, 10.56], [-1.77, -1.02, 14.04], [-3.55, 10.24, 15.84], [-1.77, -1.02, 17.63], [-3.55, 10.24, 21.16], [-1.77, -1.02, 22.96], [-3.55, 10.24, 24.75], [-1.77, -1.0, 28.2], [-3.6, 10.24, 30.02], [-1.71, -1.01, 31.88], [-1.5, 0.52, 43.65], [-3.57, 1.03, 40.82], [-4.91, -0.7, 37.66], [-5.33, 1.32, 34.61], [-5.93, -4.08, 43.65], [-8.0, -3.57, 40.82], [-9.23, -5.11, 37.57], [-10.0, -2.89, 34.82], [-5.93, 9.22, 43.65], [-4.45, -2.55, 40.82], [-5.75, -4.18, 37.75], [-6.52, -2.25, 34.69], [-11.25, 1.03, 43.65], [-4.45, 10.76, 40.82], [-5.67, 9.26, 37.92], [-2.89, -1.25, 34.88], [-10.36, 4.62, 43.65], [-8.89, -7.16, 40.82], [-1.38, 0.52, 37.67], [-1.93, 2.59, 34.72], [-6.82, 5.64, 43.65], [-8.89, 6.15, 40.82], [-10.1, 4.42, 37.57], [-7.1, -5.77, 34.68], [-3.27, 6.66, 43.65], [-5.34, 7.17, 40.82], [-6.66, 5.63, 37.82], [-3.6, -4.62, 35.01], [-7.7, 2.06, 43.65], [-9.77, 2.57, 40.82], [-11.02, 0.94, 37.72], [-11.81, 2.97, 34.76], [-4.16, 3.08, 43.65], [-6.23, 3.59, 40.82], [-7.37, 2.02, 37.65], [-7.82, 4.09, 34.69], [-9.47, -5.11, 43.65], [-2.68, 4.61, 40.82], [-4.0, 2.95, 37.72], [-4.5, 5.05, 35.01], [-8.59, -1.53, 43.65], [-10.66, -1.02, 40.82], [-3.08, 6.48, 37.91], [-3.76, 8.58, 35.02], [-5.04, -0.5, 43.65], [-7.11, 0.01, 40.82], [-8.4, -1.49, 37.64], [-9.03, 0.7, 34.65]], "largest_force_eV_per_A": 0.075}, "notes_on_the_results": {"warnings": ["The joined cell has rearranged, moving an atom of La in La by 2.1 Å, and another search could end elsewhere.", "Alone, the slab of La has rearranged, moving an atom of La by 1.9 Å, much as in the joined cell. Its bare levels are that slab's, and the work is measured against it."]}, "run_times": ["structure search with the learned potential PET-MAD and D3 (204 atoms): 313 s on 16 vCPUs (Intel Xeon).", "r²SCAN+rVV10 potentials and edges of a bulk crystal in our DFT code (6 atoms): 4 s on 16 vCPUs (AMD EPYC).", "HSE06 band edges of a bulk crystal in our DFT code (6 atoms): 31 s on 16 vCPUs (Intel Xeon).", "r²SCAN+rVV10 relaxation of a slab in our DFT code, 3 runs (156 to 204 atoms): 137 to 3,608 s each on 16 vCPUs (AMD EPYC).", "r²SCAN+rVV10 single point of a slab in our DFT code, 2 runs (156 to 204 atoms): 245 to 1,918 s each on 60 vCPUs (Intel Xeon).", "r²SCAN+rVV10 relaxation of a slab in our DFT code (48 atoms): 438 s on 16 vCPUs (AMD EPYC).", "r²SCAN+rVV10 single point of a slab in our DFT code (48 atoms): 253 s on 16 vCPUs (AMD EPYC)."]}